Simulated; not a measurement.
{"formula": "La6CoSn2S14", "space_group": "P3", "property": "orbital make-up of the electronic states", "method": {"name": "r²SCAN, with Löwdin's projections of the states", "program": "our DFT code", "known_error": "In our tests on 61 crystals, our DFT code and VASP agreed within 0.05 eV on a centre and 1 point on a share nine times in ten, but another choice of orbitals often changes a share by 10 to 60% of itself, and typically moves a centre by 0.1 eV, or by 0.3 for an early metal's d and 0.7 for a metal's p."}, "notes": ["Our DFT code projects the states on free atoms' orbitals, made orthogonal by Löwdin's method, and our own script averages over energy, so counts and shares are approximate.", "A shell's centre is the mean energy of the middle 80% of its filled states, over all its element's atoms, and its marks are the means around their 10% and 90% points. Its count includes its share of the bonds, so a formally empty shell has one too.", "Energies are from the valence-band top, and states are counted down to −12 eV, or −17 for La 5d, Sn 5s, Sn 5p and S 3p. A shell may have gaps between its marks, so its centre is a mean and needn't be a level. Weight in a distant band can pull a mark far out, and the centre too.", "The shares of the highest filled and the lowest empty state are means over any states that are degenerate with them. Those within 0.3 eV can differ, since a flatter band nearby can outweigh that state.", "The rest of the states lies in shells that aren't named, such as most elements' outer s, or in no orbital, as between the atoms. Most metals' empty p shells aren't projected on, so their neighbours' counts and shares take in part of that weight.", "The d shell of La is wide enough to take in part of the neighbours' states, so its weight in the filled states can be too high.", "The f shell of La is empty in the free atom, so its count is mixed in from other states, and its weight in the filled states depends much on the projection.", "These states are calculated without spin–orbit coupling, which would split Sn 5p.", "The remaining notes are on the crystal's structure and ground state.", "r²SCAN can choose the wrong magnetic order, or give one to a crystal that really has none."], "caution": "The crystal's structure or ground state is in some doubt; see the notes after the results.", "values": {"filled_shells": {"La 5d": {"electrons_per_atom": 1.7, "centre_eV": null, "lower_mark_eV": null, "upper_mark_eV": -1.2}, "La 4f": {"electrons_per_atom": 0.2, "centre_eV": -1.52, "lower_mark_eV": -4.2, "upper_mark_eV": -0.5}, "Co 3d": {"electrons_per_atom": 7.4, "centre_eV": -2.33, "lower_mark_eV": -3.9, "upper_mark_eV": -0.2}, "Sn 5s": {"electrons_per_atom": 1.1, "centre_eV": -8.5, "lower_mark_eV": -13.2, "upper_mark_eV": -5.6}, "Sn 5p": {"electrons_per_atom": 2.0, "centre_eV": null, "lower_mark_eV": null, "upper_mark_eV": -2.3}, "S 3p": {"electrons_per_atom": 4.7, "centre_eV": -2.13, "lower_mark_eV": -4.2, "upper_mark_eV": -0.7}}, "shares_within_0.3_eV_of_the_valence_band_top_percent": {"S 3p": 59, "Co 3d": 33, "La 5d": 3, "La 4f": 2, "the rest": 2}, "shares_within_0.3_eV_of_the_conduction_band_bottom_percent": {"Co 3d": 90, "S 3p": 4, "La 5d": 2, "La 4f": 1, "the rest": 2}, "shares_of_the_highest_filled_state_percent": {"S 3p": 63, "Co 3d": 30, "La 5d": 3, "La 4f": 2, "the rest": 2}, "shares_of_the_lowest_empty_state_percent": {"Co 3d": 89, "S 3p": 4, "La 5d": 4, "La 4f": 1, "the rest": 3}, "other_spins_edge_below_the_valence_band_top_eV": 0.0, "other_spins_edge_above_the_conduction_band_bottom_eV": 0.87, "top_and_bottom_have_opposite_spins": false}, "structure": {"cell": {"a": 10.321, "c": 6.061}, "sites": [["La", "3d", 0.1334, 0.3561, 0], ["La", "3d", 0.3547, 0.2197, 0.5015], ["Co", "1a", 0, 0, 0.7809], ["Sn", "1b", "1/3", "2/3", 0.4277], ["Sn", "1c", "2/3", "1/3", 0.9226], ["S", "1b", "1/3", "2/3", 0.8155], ["S", "1c", "2/3", "1/3", 0.3107], ["S", "3d", 0.0935, 0.2397, 0.5509], ["S", "3d", 0.0911, 0.5768, 0.2638], ["S", "3d", 0.2421, 0.1507, 0.0113], ["S", "3d", 0.5173, 0.091, 0.7582]], "relaxed_in": "r²SCAN", "starting_structure": "a guess, made by putting other elements into a known structure and scaling its cell"}, "ground_state": {"method": "r²SCAN", "program": "our DFT code", "energy_above_hull_meV_per_atom": 11, "magnetic_order": "ferromagnetic", "kind_of_order_is_decided_in_this_method": false}, "notes_on_the_results": {"notes": ["Part of La 5d lies far down, among the s bands, which pull its lower mark down to −11.7 eV, and can pull its centre too, which comes out at −3.51 eV, so neither is given as a value.", "Part of Sn 5p lies far down, among the s bands, which pull its lower mark down to −12.4 eV, and can pull its centre too, which comes out at −6.00 eV, so neither is given as a value.", "The remaining notes are on the crystal's structure and ground state.", "The magnetic order is undecided, since the lowest states are too close to rank with confidence.", "Without a U, the gap in r²SCAN of a compound with moments on an open d shell can be several times too narrow."]}, "run_times": {"this_property": ["Our DFT code, r²SCAN single point with density of states (23 atoms, 36 k-points, 441-point k-mesh for the density of states, spin-polarised): 5.0 min on 16 vCPUs (Intel Xeon)."]}}